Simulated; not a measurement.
{"reaction": "NH3 + Si(OH)(OSiH3)3 → H2O + Si(NH2)(OSiH3)3", "site": "Si(OH)(OSiH3)3 stands for a lone silanol. The surface is silica.", "what": "Exchange. It breaks H–N and Si–O, and makes H–O and Si–N.", "about": "In area-selective deposition, unwanted growth often starts at a few sites or flaws of the surface that should stay bare. This is one first reaction at such a site, of a precursor, a fragment of one, an inhibitor, a co-reactant or a by-product. The second reactant is a small molecule that stands for one site of a surface, and its other groups only cap the bonds that would go on into the solid. It's free in the gas, so it lacks the solid's stiffness, crowding and neighbouring sites, and a cap that bends round and binds can set a value or a trend. Each molecule is taken as a monomer, though some dimerise, as many of Al's do. The entropies and rates are those of two free molecules, so they don't give a chance of sticking to a surface. The reaction was listed by rule, so the same pair may react faster in another way, and its molecules may never have been made. A complex may be held by a cap, and needn't be the lowest. Formulas show which atoms were joined at the start, and no multiple bonds.", "method": {"program": "PySCF 2.15.1, in Gaussian basis sets with density fitting. Elements beyond Kr have scalar-relativistic core potentials, and lighter ones no relativity.", "search": "The learned potential OrbMol-v2 searched each molecule's shapes, conformers and spins. It sought the path from random guesses with the bonds half made, and by drawing the free molecules together, and followed each saddle down on both sides. Isomers of one complex are taken to interconvert freely.", "structures": "The lowest few forms of each molecule and the lowest path's saddles were relaxed in ωB97X-D3(BJ), in def2-TZVP with def2-SVP on C and H. So were that path's intermediates, and the reactants' complex and the deepest one where the potential binds them by over 34 kJ/mol, in one whole spin. That functional also gave the harmonic vibrations (by finite differences), the dipoles, the Mayer bond orders and the Hirshfeld charges, whose free atoms are spherical, spin-restricted Hartree–Fock ones.", "energies": "Single points on those structures in def2-TZVPD, with no counterpoise correction. ωB97M-V is the main method, and each molecule has the spin that is lowest in it. Open shells are unrestricted, and so is a singlet saddle, pair's complex or molecule with a partly filled d shell, where ωB97X-D3(BJ) finds that lower. Those states were tested for stability only in that functional, from which the others start. The d⁰ molecules of Cr, Ru and Os were tested too, unless a doubt says otherwise, but are taken as open shells only where all four functionals prefer that by 8 kJ/mol or more, since exact exchange favours it. Other singlet molecules are restricted and untested. r²SCAN has no exact exchange, and usually puts barriers too low. Spin–orbit coupling is left out, but for the levels of free O, OH and halogen atoms, which are from separate first-order PBE0 runs in our DFT code.", "CCSD(T)": "On restricted Hartree–Fock orbitals with a frozen core, in def2-TZVPP, plus MP2's change on going to def2-QZVPP. It isn't extrapolated to a complete basis. Transition metals' outer s and p shells, and the d shells of Ga to Br and In to I, are correlated in these valence bases with no counterpoise correction, which overbinds their saddles and complexes (by up to 26 kJ/mol, or 39%, in a few tests in MP2).", "thermal_terms": "Ideal gases at 1 bar, of rigid rotors with unscaled harmonic vibrations, each in one conformer. The entropy of modes under about 100 cm⁻¹ is damped by Grimme's formula. All the methods share these terms.", "rates": "Transition-state theory from the free reactants over each saddle, with Eckart's tunnelling. That is in series with their meeting, as hard spheres 5 Å across, and with the products' parting, by detailed balance with such a meeting (or for a single product, with its falling apart at kT/h). They're forward rates, in the limit of high pressure, with any complex in a steady state. An error of 10 kJ/mol changes one eightfold at 300 °C. The shared entropies' error can be tenfold too, and isn't in the spread."}, "known_errors": ["Against measurements on small molecules, ωB97M-V missed three of our five marks. Its reaction enthalpies are off by 7 kJ/mol on average (8%) in 27 cases with no transition metal, which passed, and by 20 (24%) in 14 with one, which missed. Its 16 rates of abstraction are off threefold on average, which passed. Its 12 other rates are off twentyfold, and their changes between like cases by 106%, which missed. The worst are its only two of transition metals: Ti(NMe2)4 with NH3 is ten million times too slow, for no known reason, and Fe(CO)4 with H2, which changes spin, 20,000 times too fast. Its 20 activation energies are off by 7 kJ/mol (42%), which missed. In that order CCSD(T), which lacks that Ti case, is off by 6%, 16%, elevenfold, eightfold and 21%. Four more cases have no calculated rate. Nearly all the rates are of silanes and germanes, and none is of Mo, W, Ru, Rh or Ir, nor of an exchange between centres, a silylation, an addition to an oxo or a transfer of O.", "In 47 random cases with a rate, most of them small, a separate search from other random starts gave one over ten times higher in 1 (2%), by 300,000 times, and over ten times lower in 2.", "DFT refines only the potential's lowest saddle for a stage, unless that fails. ", "No site's model was checked against a measurement on a surface. So a small difference between two sites may be chance."], "molecules": {"NH3": {"spin": "singlet", "reacting_bonds": ["H–N 1.01 Å, order 1.00"], "dipole_D": 1.7, "symmetry_number": 3}, "Si(OH)(OSiH3)3": {"spin": "singlet", "reacting_bonds": ["Si–O 1.63 Å, order 1.34"], "charges_e": ["Si +0.61"], "dipole_D": 0.85, "symmetry_number": 1}, "H2O": {"spin": "singlet", "reacting_bonds": ["H–O 0.96 Å, order 1.00"], "dipole_D": 2.05, "symmetry_number": 2}, "Si(NH2)(OSiH3)3": {"spin": "singlet", "reacting_bonds": ["Si–N 1.70 Å, order 1.31"], "charges_e": ["Si +0.58"], "dipole_D": 1.16, "symmetry_number": 1}}, "reaction_enthalpy_at_298_K_kJ_mol": {"ωB97M-V": 42.6, "PW6B95-D3(BJ)": 43.5, "PBE0-D3(BJ)": 39.9, "r²SCAN-D4": 45.5, "CCSD(T)": 45.1, "range": "5.6 kJ/mol, 13% of their mean size", "signs": "agree"}, "of_which_zero_point_kJ_mol": -2.7, "reaction_entropy_at_298_K_J_mol_K": -2.7, "ωB97M-V_reaction_free_energy_at_1_bar_kJ_mol": {"100 °C": 43.4, "200 °C": 43.2, "300 °C": 42.9, "400 °C": 42.5}, "paths": [{"whole_spin": "singlet", "tries": 200, "path": "The lowest found. A lower one may exist.", "stages": [{"saddle_between": "the reactants' complex and the products' complex, by descents on the potential, whose saddle is like this one", "imaginary_mode_cm-1": "204i", "enthalpy_over_the_free_reactants_at_298_K_kJ_mol": {"ωB97M-V": 123.5, "PW6B95-D3(BJ)": 121.9, "PBE0-D3(BJ)": 119.7, "r²SCAN-D4": 121.9, "CCSD(T)": 135.7, "range": "16.0 kJ/mol, 13% of their mean size", "signs": "agree"}, "of_which_zero_point_kJ_mol": 15.3, "entropy_at_298_K_J_mol_K": -196.4, "parting": ["H–N 1.04 Å, order 0.88", "Si–O 2.30 Å, order 0.26"], "forming": ["H–O 1.78 Å, order 0.10", "Si–N 1.87 Å, order 0.83"], "charge_on_the_first_reactants_atoms_e": 0.4, "structure_Å": "N 0.00 0.00 0.00; H -0.19 0.45 0.89; H 0.98 -0.33 -0.07; H -0.66 -0.76 -0.13; O 2.07 0.32 -1.32; H 2.70 -0.16 -1.86; Si -0.05 1.23 -1.41; O 0.96 2.45 -1.20; Si 2.67 2.25 -1.13; H 3.50 1.95 -2.33; H 3.22 1.84 0.20; H 2.92 3.74 -1.05; O -0.27 0.42 -2.79; Si 0.75 -0.21 -3.93; H 1.32 -1.50 -3.47; H -0.09 -0.47 -5.13; H 1.83 0.74 -4.28; O -1.53 1.81 -1.05; Si -2.11 3.36 -1.07; H -3.59 3.27 -1.00; H -1.71 4.05 -2.32; H -1.61 4.11 0.10"}]}], "rates": {"°C": [100, 200, 300, 400], "log10_rate_constant_cm3_per_molecule_and_s": {"ωB97M-V": [-33.8, -29.8, -27.2, -25.3], "PW6B95-D3(BJ)": [-33.6, -29.7, -27.1, -25.2], "PBE0-D3(BJ)": [-33.3, -29.4, -26.9, -25.0], "r²SCAN-D4": [-33.6, -29.7, -27.1, -25.2], "CCSD(T)": [-35.5, -31.2, -28.3, -26.3], "range": [2.2, 1.8, 1.4, 1.3]}, "ωB97M-V_log10_chance_per_collision": [-24.6, -20.6, -18.0, -16.2], "ωB97M-V_limited_at_300_°C_by": "a saddle", "ωB97M-V_tunnelling_factor_at_the_highest_saddle": [1.0, 1.0, 1.0, 1.0]}, "doubts": ["Some of these results are doubtful; see the notes after them."], "notes_on_the_results": {"doubts": ["The highest saddle is also held by another of the model's groups (O–Si 2.03 Å, order 0.48). Unless that is a neighbouring group of the site itself, a surface may not offer it, so the saddle may lie too low."]}, "run_times": ["search over shapes, conformers and spins, with the learned potential OrbMol-v2, 4 runs (3 to 19 atoms): 12 to 70 s each on 4 vCPUs (AMD EPYC, Intel Xeon).", "ωB97X-D3(BJ) relaxations and vibrations, and single points in four functionals, in PySCF, 2 runs (3 to 4 atoms): 16 to 18 s each on 4 vCPUs (AMD EPYC).", "ωB97X-D3(BJ) relaxations and vibrations, and single points in four functionals, in PySCF, 2 runs (18 to 19 atoms): 841 to 1,183 s each on 16 vCPUs (AMD EPYC).", "search for a reaction's path, with the learned potential OrbMol-v2, 2 runs (22 atoms): 798 to 835 s each on 16 vCPUs (AMD EPYC).", "ωB97X-D3(BJ) saddle search and vibrations, and single points in four functionals, in PySCF (22 atoms): 1,684 s on 16 vCPUs (Intel Xeon).", "CCSD(T) in a triple-zeta basis, and MP2 in that and a quadruple-zeta one, in PySCF, 3 runs (18 to 22 atoms): 2,219 to 6,783 s each on 32 vCPUs (AMD EPYC, Intel Xeon).", "CCSD(T) in a triple-zeta basis, and MP2 in that and a quadruple-zeta one, in PySCF, 2 runs (3 to 4 atoms): 5 to 8 s each on 4 vCPUs (AMD EPYC)."]}